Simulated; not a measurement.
{"formula": "IrPt3Sn4", "space_group": "P2/m", "property": "plasma frequency and Fermi velocity", "method": {"name": "r²SCAN", "program": "The DFT code and BoltzTraP2 26.3.1", "known_error": "In our tests on 28 metals, its plasma frequencies missed the measured ones by 13% in the median and were mostly too high, most of all in the magnets Fe and FeSn, at 1.7 and 2.6 times the measured."}, "notes": ["BoltzTraP2 interpolated the bands from 7104 irreducible k-points. The sums over the Fermi surface are at 300 K, without spin–orbit coupling. The plasma frequency is Drude's, unscreened. All electrons are taken to have one mean free path λ, which isn't calculated. Correlations that make electrons heavier are left out."], "structure": {"cell": {"a": 5.518, "b": 4.09, "c": 7.115, "beta": 90.07}, "sites": [["Ir", "1a", 0, 0, 0], ["Pt", "1d", 0.5, 0, 0], ["Pt", "1f", 0, 0.5, 0.5], ["Pt", "1h", 0.5, 0.5, 0.5], ["Sn", "2m", 0.2475, 0, 0.3287], ["Sn", "2n", 0.2428, 0.5, 0.8369]], "relaxed_in": "r²SCAN", "starting_structure": "a guess, made by putting other elements into another crystal's structure, and relaxing or resizing it with learned potentials"}, "values": {"plasma_frequency_eV": 6.56, "rms_fermi_velocity_1e5_m_per_s": 9.31, "resistivity_times_mean_free_path_1e-16_ohm_m2": 11.1, "lowest_plasma_frequency_eV": 5.25, "highest_plasma_frequency_eV": 7.35, "resistivity_times_mean_free_path_along_best_axis_1e-16_ohm_m2": 8.83, "resistivity_times_mean_free_path_along_worst_axis_1e-16_ohm_m2": 16.8}, "ground_state": {"method": "r²SCAN", "program": "dft", "energy_above_hull_meV_per_atom": 0, "magnetic_order": "none"}, "notes_on_the_results": {"notes": ["The plasma frequency is 7.35 eV along b, 6.89 along c and 5.25 along a, with a root mean square of 6.56. On their own k-mesh, these sums have 0.38 states per eV and atom at the Fermi level.", "The resistivity times λ is 8.83 × 10⁻¹⁶ Ω m² along b, 10.4 along c and 16.8 along a, with a harmonic mean of 11.1."]}, "run_times": {"this_property": ["r²SCAN single point with band energies, 14 runs (8 atoms, 280 k-points): from 10 s (bands at 140 k-points) to 28 s (bands at 1,420 k-points) on 16 vCPUs (AMD EPYC), summing to 4.9 min.", "BoltzTraP2, band interpolation and Boltzmann transport, 4 runs (8 atoms): from 12 s (7 bands, 352 irreducible k-points) to 45 s (8 bands, 2,507 irreducible k-points) on 4 vCPUs (Intel Xeon), summing to 87 s.", "BoltzTraP2, band interpolation and Boltzmann transport (8 atoms, 8 bands, 7,104 irreducible k-points): 3.6 min on 32 vCPUs (AMD EPYC).", "Together these used 3.3 vCPU-hours."]}}